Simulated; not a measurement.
{"material": "Pnma IrGe(101) on P6₃/mmc InSe(0001)", "family": "metals on semiconductors and insulators", "design": {"substrate": "InSe", "film": "IrGe", "fit": 1}, "method": "One abrupt interface between two stoichiometric slabs in vacuum, at 0 K, with the film strained to the substrate. Indices are on the axes of each space group's standard setting. Each crystal was relaxed beforehand in r²SCAN+rVV10 in VASP. The learned potential PET-MAD ranked its faces and endings, and with D3 chose the arrangement, and but for magnetic metals and some other magnets set the film's thinning and inner displacements and each slab's far face, which DFT holds as they are. r²SCAN+rVV10 in our DFT code (PAW, 480 eV, dipole correction) relaxed up to 6 Å on each side of the interface, and the same atoms of each slab alone, for up to three pairs of endings. The values are those of the pair with the highest work of separation less the cost of its two cuts, which is the potential's less what the bare slabs gain in DFT. Band edges are those of the unstrained bulk crystals in HSE06, plus any spin–orbit shift from r²SCAN in VASP, lined up by the atoms' potentials in each slab's middle, and followed to the interface along any field there.", "check_against_measurements": {"summary": "The barriers were compared with published measurements on 249 pairs, whatever face was measured and with a pair's two barriers related by its measured gap, and were 0.45 eV off for electrons and 0.53 for holes (root mean square), with the largest misses on wide gaps. Their differences between two substrates under one metal beat predicting none, though for electrons only narrowly without the gaps of over 5 eV, but those between two metals on one substrate didn't: they were 0.44 eV off against 0.38, though 70% of those measured at 0.2 eV or more had the right sign. The works were compared with those of 62 pairs, mostly from liquid drops on ceramics or glass and then raised by 28% (the median by which the solid metals' calculated surface energies exceed their liquids' measured surface tensions), and were 0.76 J/m² too high on average, most of all on nitrides, SiC and diamond, and their differences were worse than predicting none (1.04 against 0.54 J/m²). The dipole is unchecked. Where two metals' barriers were calculated to differ by 0.65 eV or more, the measured difference was typically a third of that, so a ranking of metals is the calculation's, and may not hold in real contacts. The 25 electron barriers that were calculated at 0.6 eV or less, with 1.5 eV or more for holes, were 0.5 eV too low on average. About a fifth of the library was added after this comparison: most of its magnets, ordered alloys and semimetals, every crystal of over 24 atoms, and those with Pr, Nd or a noble gas. Eleven electron barriers with those metals, seven of them Cr's, were then 0.77 eV off, or 0.43 without Cr on BN, which was 2.2 eV too low. Three more were stopped unfinished.", "properties": {"electron barrier": {"bar": "missed, with an error in a change of substrate of 0.63 eV, against a bar of 0.40 and 1.31 for predicting no change", "least_change_taken_as_resolved": "0.65 eV"}, "hole barrier": {"bar": "missed, with an error in a change of substrate of 0.80 eV, against a bar of 0.40 and 1.71 for predicting no change", "least_change_taken_as_resolved": "0.8 eV"}}, "failed": {"a barrier's change between two metals on one substrate": "an error of 0.44 eV, against a bar of 0.40 and 0.38 for predicting no change", "work of separation": "an error in a change of 1.04 J/m², against a bar of 0.45 and 0.54 for predicting no change"}}, "known_limit": "Against measurements of liquid metals on crystals with a gap, this method's works of separation did worse than predicting no change. They are those of ideal, clean faces, and can be many times the measured ones, above all on diamond, SiC and nitrides.", "warnings": ["Nothing tests how far the two crystals would react in time, or whether this interface could be grown. Other faces, endings or oxygen contents can give very different values."], "caution": "Some of these results are doubtful; see the notes after them.", "substrate": {"formula": "InSe", "space_group": "P6_3/mmc", "lattice_lengths_A": [4.026, 4.026, 16.911], "face": "(0001)", "cells_in_the_ending": 1, "outer_planes_before_relaxing": "Se, In at 1.3 Å", "on_the_relaxed_bare_face": "each element's outermost atom lies at a depth of 0.0 Å for Se and 1.3 Å for In", "hse06_gap_eV": 1.12, "r2scan_rvv10_gap_without_spin_orbit_coupling_eV": 0.81, "spin_orbit_coupling_included": true, "bare_ionisation_energy_eV": 5.69, "bare_electron_affinity_eV": 4.57}, "film": {"formula": "IrGe", "space_group": "Pnma", "lattice_lengths_A": [5.56, 3.551, 6.255], "face": "(101)", "cells_in_the_ending": 1, "outer_planes_before_relaxing": "Ge, Ir₂Ge at 0.7 Å, Ir₂Ge at 2.5 Å", "on_the_relaxed_bare_face": "each element's outermost atom lies at a depth of 0.0 Å for Ge and 0.8 Å for Ir", "note": "The lattice lengths are the unstrained crystal's, and the bare levels the strained film's.", "bare_work_function_eV": 5.09}, "fit": "2 cells of IrGe(101) on 4 of InSe(0001), with [010] along [1-100], in 56.1 Å² and 96 atoms; the film is strained by −1.8% and −3.8% in the plane and +2.7% along its normal", "values": {"electron_barrier_eV": 0.03, "hole_barrier_eV": 1.1, "work_of_separation_J_per_m2": 0.38, "shortest_distance_across_A": 2.56, "interface_dipole_eV": 0.5}, "standard_errors": {"electron_barrier_eV": 0.2, "hole_barrier_eV": 0.2, "interface_dipole_eV": 0.2}, "definitions": {"electron_barrier_eV": "The substrate's conduction edge less the Fermi level.", "hole_barrier_eV": "The Fermi level less the substrate's valence edge.", "work_of_separation_J_per_m2": "The energy to part the interface into two relaxed slabs, with the film still strained.", "shortest_distance_across_A": "The shortest distance between an atom of the substrate and one of the film.", "interface_dipole_eV": "How far joining raises the film's levels against the substrate's, from where a common vacuum level puts them.", "standard_errors": "Rough allowances for tied endings, a field in a slab, charge in r²SCAN's bands or a semimetal's gap on the k-mesh. They aren't statistical, and leave out the method's own error."}, "search": ["the learned potential PET-MAD, with D3's dispersion, relaxed 32 placings, and has a work of separation of 0.43 J/m² for this one", "InSe ends, before relaxing and in one cell of its face, in Se, In at 1.3 Å", "IrGe ends, before relaxing and in one cell of its face, in Ge, Ir₂Ge at 0.7 Å, Ir₂Ge at 2.5 Å"], "other_endings": [], "bonding": "shortest distance across 2.56 Å (Ir–Se, the film's atom first); contacts within 1.17 times their covalent radii and 0.7 Å of both atoms' shortest: Ir–Se 1.8 per nm² at 2.56 Å", "structure": {"cell_A": [[0.0, 6.973, 0.0], [-8.051, 0.0, 0.0], [0.0, 0.0, 50.4]], "symbols": "Se In In Se Se In In Se Se In In Se Se In In Se Se In In Se Se In In Se Se In In Se Se In In Se Se In In Se Se In In Se Se In In Se Se In In Se Ge Ge Ir Ir Ir Ir Ge Ge Ge Ge Ir Ir Ir Ir Ge Ge Ge Ge Ir Ir Ir Ir Ge Ge Ge Ge Ir Ir Ir Ir Ge Ge Ge Ge Ir Ir Ir Ir Ge Ge Ge Ge Ir Ir Ir Ir Ge Ge", "substrate_atoms": 48, "positions_from_the_learned_potential_A": [[-4.02, 2.33, 7.06], [-2.01, 1.17, 8.33], [-2.01, 1.16, 11.13], [-4.03, 2.32, 12.39], [-2.01, 1.16, 15.52], [-4.03, 2.32, 16.79], [-4.03, 2.32, 19.58], [-2.01, 1.16, 20.85], [-4.03, 2.32, 23.98], [-2.02, 1.16, 25.21], [-2.07, 1.07, 27.97], [-3.99, 2.28, 29.3], [-6.03, 5.82, 7.06], [-4.02, 4.66, 8.33], [-4.03, 4.65, 11.13], [-6.04, 5.81, 12.39], [-4.03, 4.65, 15.52], [-6.04, 5.81, 16.79], [-6.04, 5.81, 19.58], [-4.03, 4.65, 20.85], [-6.04, 5.81, 23.98], [-4.03, 4.66, 25.26], [-3.94, 4.63, 28.09], [-5.98, 5.75, 29.48], [-8.04, 2.33, 7.06], [-6.03, 1.17, 8.33], [-6.04, 1.16, 11.13], [0.0, 2.32, 12.39], [-6.04, 1.16, 15.52], [0.0, 2.32, 16.79], [0.0, 2.32, 19.58], [-6.04, 1.16, 20.85], [0.0, 2.32, 23.98], [-6.03, 1.15, 25.24], [-5.98, 1.11, 28.04], [-0.03, 2.32, 29.09], [-2.01, 5.82, 7.06], [-8.05, 4.66, 8.33], [0.0, 4.65, 11.13], [-2.01, 5.81, 12.39], [0.0, 4.65, 15.52], [-2.01, 5.81, 16.79], [-2.01, 5.81, 19.58], [0.0, 4.65, 20.85], [-2.01, 5.81, 23.98], [-8.05, 4.67, 25.24], [-0.01, 4.76, 28.04], [-1.99, 5.84, 29.45], [-6.9, 5.64, 43.34], [-2.27, 5.64, 42.86], [-0.52, 3.9, 42.61], [-4.64, 5.64, 42.45], [-2.81, 3.9, 40.95], [-6.96, 5.64, 40.85], [-5.23, 3.9, 40.78], [-0.52, 3.9, 40.08], [-2.55, 5.64, 39.19], [-5.88, 5.64, 38.53], [-4.2, 3.9, 38.39], [-0.24, 5.64, 38.33], [-6.39, 3.92, 36.69], [-2.46, 5.68, 36.58], [-0.77, 3.92, 36.47], [-4.06, 3.9, 35.86], [-6.06, 5.62, 34.91], [-1.46, 5.66, 34.17], [-7.73, 3.99, 34.17], [-3.87, 5.6, 33.94], [-1.98, 3.82, 32.56], [-6.06, 5.56, 32.04], [-4.3, 3.82, 32.1], [-7.83, 3.79, 31.7], [-6.9, 2.16, 43.34], [-2.27, 2.16, 42.86], [-0.52, 0.42, 42.61], [-4.64, 2.16, 42.45], [-2.81, 0.41, 40.95], [-6.96, 2.16, 40.85], [-5.23, 0.41, 40.78], [-0.52, 0.41, 40.08], [-2.55, 2.16, 39.19], [-5.88, 2.15, 38.53], [-4.2, 0.41, 38.39], [-0.24, 2.16, 38.33], [-6.36, 0.39, 36.67], [-2.4, 2.12, 36.61], [-0.71, 0.39, 36.46], [-4.07, 0.42, 35.78], [-6.13, 2.17, 34.97], [-1.33, 2.14, 34.26], [-7.68, 0.32, 34.14], [-3.81, 2.21, 34.11], [-2.0, 0.49, 32.53], [-6.1, 2.25, 32.5], [-4.41, 0.48, 32.27], [-7.75, 0.57, 31.72]], "relaxed_positions_A": [[-4.02, 2.33, 7.06], [-2.01, 1.17, 8.33], [-2.01, 1.16, 11.13], [-4.03, 2.32, 12.39], [-2.01, 1.16, 15.52], [-4.03, 2.32, 16.79], [-4.03, 2.32, 19.58], [-2.01, 1.16, 20.85], [-4.03, 2.32, 23.98], [-2.02, 1.16, 25.23], [-2.05, 1.05, 27.99], [-3.97, 2.28, 29.32], [-6.03, 5.82, 7.06], [-4.02, 4.66, 8.33], [-4.03, 4.65, 11.13], [-6.04, 5.81, 12.39], [-4.03, 4.65, 15.52], [-6.04, 5.81, 16.79], [-6.04, 5.81, 19.58], [-4.03, 4.65, 20.85], [-6.04, 5.81, 23.98], [-4.03, 4.65, 25.26], [-3.94, 4.62, 28.08], [-5.97, 5.77, 29.45], [-8.04, 2.33, 7.06], [-6.03, 1.17, 8.33], [-6.04, 1.16, 11.13], [0.0, 2.32, 12.39], [-6.04, 1.16, 15.52], [0.0, 2.32, 16.79], [0.0, 2.32, 19.58], [-6.04, 1.16, 20.85], [0.0, 2.32, 23.98], [-6.03, 1.15, 25.24], [-5.95, 1.11, 28.04], [-0.0, 2.3, 29.1], [-2.01, 5.82, 7.06], [-8.05, 4.66, 8.33], [0.0, 4.65, 11.13], [-2.01, 5.81, 12.39], [0.0, 4.65, 15.52], [-2.01, 5.81, 16.79], [-2.01, 5.81, 19.58], [0.0, 4.65, 20.85], [-2.01, 5.81, 23.98], [-8.05, 4.67, 25.24], [0.0, 4.72, 28.03], [-1.98, 5.79, 29.43], [-6.91, 5.72, 43.42], [-2.28, 5.72, 42.94], [-0.53, 3.98, 42.69], [-4.65, 5.72, 42.53], [-2.82, 3.98, 41.03], [-6.98, 5.72, 40.93], [-5.24, 3.98, 40.85], [-0.54, 3.98, 40.16], [-2.56, 5.72, 39.26], [-5.89, 5.72, 38.61], [-4.21, 3.98, 38.47], [-0.25, 5.72, 38.41], [-6.39, 4.06, 36.73], [-2.49, 5.74, 36.64], [-0.75, 4.02, 36.55], [-4.08, 3.99, 35.94], [-6.04, 5.71, 34.89], [-1.53, 5.71, 34.21], [-7.74, 4.12, 34.21], [-3.89, 5.66, 33.87], [-2.07, 3.82, 32.65], [-6.19, 5.72, 32.0], [-4.46, 3.85, 32.23], [-7.9, 3.87, 31.75], [-6.91, 2.24, 43.42], [-2.28, 2.23, 42.94], [-0.53, 0.49, 42.69], [-4.65, 2.24, 42.53], [-2.82, 0.49, 41.03], [-6.98, 2.23, 40.93], [-5.24, 0.49, 40.85], [-0.54, 0.49, 40.16], [-2.56, 2.23, 39.26], [-5.89, 2.23, 38.61], [-4.21, 0.49, 38.47], [-0.25, 2.23, 38.41], [-6.38, 0.39, 36.73], [-2.36, 2.23, 36.69], [-0.73, 0.45, 36.55], [-4.08, 0.49, 35.89], [-6.2, 2.23, 35.07], [-1.34, 2.24, 34.38], [-7.73, 0.34, 34.21], [-3.87, 2.28, 34.24], [-2.09, 0.63, 32.69], [-6.24, 2.23, 32.61], [-4.47, 0.58, 32.31], [-7.92, 0.59, 31.77]], "largest_force_eV_per_A": 0.055}, "notes_on_the_results": {"warnings": ["The Fermi level has reached r²SCAN's own conduction band, whose carriers hold it back, so the barriers are less sure. The edges are read just behind the relaxed atoms."]}, "run_times": ["structure search with the learned potential PET-MAD and D3 (96 atoms): 133 s on 16 vCPUs (AMD EPYC).", "r²SCAN+rVV10 potentials and edges of a bulk crystal in our DFT code (8 atoms): 8 s on 16 vCPUs (Intel Xeon).", "HSE06 band edges of a bulk crystal in our DFT code (8 atoms): 14 s on 16 vCPUs (Intel Xeon).", "r²SCAN+rVV10 relaxation of a slab in our DFT code, 3 runs (48 to 96 atoms): 36 to 286 s each on 16 vCPUs (AMD EPYC).", "r²SCAN+rVV10 single point of a slab in our DFT code, 3 runs (48 to 96 atoms): 87 to 267 s each on 16 vCPUs (AMD EPYC)."]}